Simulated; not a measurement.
{"series": "Core-level shifts of Au in Hf₀.₅Zr₀.₅O₂ in hafnia's polar orthorhombic form, with Hf and Zr in alternate (001) planes", "what_changes": "its site, its partner and the charge", "about": "These values are gathered from the members' own records, and the series may have further members that aren't given here. A pair of members is compared in the methods that have both. The methods disagree on it if two put it in opposite orders, each by more than any stated margin, and it's otherwise too close to tell if one is within that margin. Signs are counted likewise. A percentage is null where the mean size is within the margin. Agreement between methods doesn't show that they're right.", "quantities": [{"quantity": "its Au 4f shift, against the line of Au_Hf(-3) in the same crystal, in eV", "methods_and_checks": ["Each is a ΔSCF shift in VASP, with a whole core hole, on r²SCAN's structure in a cell of 144 sites, and is positive for a higher binding energy. A small v is a vacancy. This method missed its lab check: r²SCAN's shifts of hosts' atoms were a mean 56% off those measured for the same bonds at surfaces, at interfaces and in films, mostly too large at charged defects and too small at neutral ones, and its shifts of guests were 89% off. That of Si–H in silicon had the wrong sign, and no metal's line was checked. Au's PAW file holds its 5s and 5p shells frozen. It wasn't tested, but in our tests on gas molecules such files made W's and Pt's 4f shifts 31 and 4% larger than all-electron ΔSCF's in PySCF."], "members": [{"member": "Au_Hf(+1)", "note": "The Au has 6 O at 2.00 to 2.09 Å. With the hole the lowest empty level lies only 0.18 eV in r²SCAN and 0.14 eV in PBEsol above the highest filled one, at this k-point. So some charge may have fallen towards that hole, or another final state may lie close by, and this shift is less sure.", "r²SCAN": 4.56, "HSE06": 5.26, "PBEsol": 4.21}, {"member": "Au_Hf(-1)", "note": "The Au has 4 O at 2.00 to 2.08 Å.", "r²SCAN": 2.35, "HSE06": 2.79, "PBEsol": 2.14}], "agreement": {"margin": 0.1, "all methods": {"on_each_member's_sign": {"agree": 2, "disagree": 0}, "on_each_pair's_order": {"agree": 1, "disagree": 0}}, "HSE06 against r²SCAN": {"on_each_member's_sign": {"agree": 2, "disagree": 0}, "on_each_pair's_order": {"agree": 1, "disagree": 0}, "mean_difference": 0.57, "mean_absolute_difference_as_percent_of_the_mean_size": 16.5, "mean_absolute_difference_in_changes_between_members_as_percent_of_their_mean_size": 11.8}, "PBEsol against r²SCAN": {"on_each_member's_sign": {"agree": 2, "disagree": 0}, "on_each_pair's_order": {"agree": 1, "disagree": 0}, "mean_difference": -0.28, "mean_absolute_difference_as_percent_of_the_mean_size": 8.1, "mean_absolute_difference_in_changes_between_members_as_percent_of_their_mean_size": 6.3}}}]}